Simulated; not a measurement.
{"what": "One Ar atom of 50 eV hits bare Si(100), with buckled dimers (p(2×2)), after adding 13.5 F per nm², along the normal, as an ion from a plasma would", "aimed_at": "a point 0.1 Å from the highest Si atom", "series": "Other records change one of the energy, the projectile, the angle, the aim and the surface.", "method": "Born–Oppenheimer dynamics on r²SCAN forces from plane-wave PAW DFT in VASP, at a cutoff of 400 eV, with the PAW files Si_GW, H_GW, F_GW_new and Ar_GW, the Γ point, Gaussian smearing of 0.08 eV and no dipole correction. Our script moved the atoms by velocity Verlet, with a varying time step. The slab was relaxed in r²SCAN, to forces of 0.04 eV/Å, and starts at rest, with no thermal or zero-point motion. The Ar arrives as a neutral atom with 50 eV far from the surface, and stands for an ion that has been neutralised on its way in. The atoms at the slab's back are on weak springs, with friction and a mass of at least 16 daltons, so that they take up the shock as a deep solid would. Atoms over 6.1 Å to the side of the first contact have a weaker friction, which takes up what would have spread sideways, unless the projectile has touched them or they're off their sites. Spin-polarised states are tried as atoms come loose. They're also tried every 70 steps while a bond is broken. If a trial's state is lower, and the atom or group that gains the moment is loose, that gets the difference back as motion, having been pulled back by too high a state. Otherwise the difference is lost. Whatever comes clear of the slab is taken out of the cell, and its energy is corrected for the rest of its way by calculating it and the slab apart. The run ends 60 fs after the last atom had 1 eV or was on its way out, or at a limit of time or steps. It goes on for up to 510 fs after the hardest collision while a halogen, or a projectile heavier than He, is driven in and most of the energy is potential, since it may then rebound. If a bond has changed, an atom other than H is over 2 Å from its place, or the slab has gained or lost an atom, it's then relaxed with its back held, which is a sudden quench.", "surface": "The slab was cut from the bulk crystal, with 7 atomic layers and an H-capped back. The lowest 2 layers and their H are held. The p(2×2) buckling stands in for the real face's closely related c(4×2). The modified layer is the lowest of 15,369 structures that a search on learned potentials tried, of which r²SCAN+rVV10 in our DFT code relaxed and ranked the best. It needn't be the form that a plasma leaves. For this impact it was repeated sideways, to 2 times the area. The cell is Si₁₁₂F₃₂H₃₂, over 236 Å², and 10.9 Å thick. Here only 64 atoms count as its back, and the rest are free. Before the impact, as judged by distance, 32 of the cell's 32 F atoms are already bonded to the host (as 4 SiF, 8 SiF₂ and 4 SiF₃).", "known_errors": "This is one trajectory, and no yield or mean. The first collision changes smoothly with the aim and the energy, but what leaves and what damage stays can change wholly with a shift of a few tenths of an Å, as a real surface's vibrations would bring. The surface is undamaged, where one under a plasma is soon disordered. The electrons stay in their ground state, so an ion's neutralisation energy and any heating of the electrons are left out. Along the part of its path that lies no more than 1 Å outside the slab, Lindhard and Scharff's formula puts the projectile's loss to them at 0.5 eV (1% of its energy), which is only a rough guide for so slow an atom. The usual cells' sizes and frictions were tested with the learned potential NEP89 and a ZBL repulsion, on 780 impacts of Ar at 25 to 75 eV on 13 surfaces, against cells of about 800 to 1,500 atoms, which for the amorphous ones were wider but no deeper. The projectile's fate was the same in 97%, and the energy that it kept differed by a mean 0.4% of the impact's. Where either cell lost an atom off its top, both lost as many in about 70%. The counts of broken bonds differed by 28% of their mean. This sort of impact hasn't been checked against measurements.", "depths": "Depths count down from the host's top, which is the highest atom of its own elements in the slab at rest, outside any loose molecule, and are negative above that. Bonds are judged by distance.", "first_atoms_near_the_line_of_flight_in_r²SCAN": [{"atom": "F", "depth_Å": -0.78, "off_the_line_by_Å": 1.3, "bonded_to": "1 Si", "its_shortest_bond_Å": 1.6, "Bader_charge_e": -0.83}, {"atom": "F", "depth_Å": -0.59, "off_the_line_by_Å": 1.5, "bonded_to": "1 Si", "its_shortest_bond_Å": 1.59, "Bader_charge_e": -0.83}, {"atom": "Si", "depth_Å": 0.0, "off_the_line_by_Å": 0.1, "bonded_to": "2 Si and 2 F", "its_shortest_bond_Å": 1.59, "Bader_charge_e": 1.69}, {"atom": "Si", "depth_Å": 2.37, "off_the_line_by_Å": 0.18, "bonded_to": "4 Si", "its_shortest_bond_Å": 2.33}], "outcome_in_r²SCAN": "The Ar is reflected, and keeps 2.04 eV (4.1% of its energy). Nothing else leaves within 422 fs. Once relaxed, atoms of the slab that have moved by over 1 Å: 9 Si and 7 F (the deepest began 6.2 Å beneath the host's top), of which 3 took a like atom's place. The furthest move is 4.66 Å. Bonds between its remaining atoms that are broken: 13 Si–Si and 3 Si–F. New ones: 12 Si–Si and 3 Si–F (1.60 to 2.48 Å).", "the_trajectory_in_r²SCAN": {"fs": 422, "steps": 181, "the_projectile's_greatest_depth_Å": -1.04, "its_closest_approaches_Å": {"F": 1.67, "Si": 1.36}, "falls_to_a_lower_electronic_state": ["0.15 eV at 100 fs"], "what_came_clear": [{"what": "Ar", "through": "the top", "clear_after_fs": 118, "kinetic_energy_far_away_eV": 2.04, "degrees_from_the_normal": 22, "turned_by_degrees": 158, "cost_of_the_rest_of_its_way_when_taken_out_eV": 0.01}], "greatest_kinetic_energy_of_one_of_the_slab's_atoms_eV": {"Si": {"in_the_trajectory": 24.0, "from_a_head-on_collision_of_two_free_atoms": 48.48}, "F": {"in_the_trajectory": 6.67, "from_a_head-on_collision_of_two_free_atoms": 43.68}}, "where_the_energy_is_at_the_end_eV": {"the_motion_of_all_that_left": 2.04, "the_motion_of_all_that_stayed": 9.68, "potential_energy": 14.11, "taken_up_by_friction": 24.37, "lost_in_changes_of_electronic_state": 0.15, "lost_by_the_total's_error": -0.34}, "some_steps": {"columns": ["fs", "the projectile's depth, Å", "its kinetic energy, eV", "its nearest atom, Å", "the slab's kinetic energy, eV", "the potential energy, eV"], "rows": [[0.8, -3.75, 50.03, "F 3.23", 0.0, -0.03], [5.0, -3.1, 49.85, "F 2.65", 0.0, 0.15], [9.2, -2.45, 48.09, "F 2.12", 0.03, 1.88], [13.6, -1.8, 39.44, "F 1.73", 0.92, 9.62], [19.0, -1.21, 10.06, "Si 1.36", 14.65, 25.52], [20.2, -1.15, 5.27, "Si 1.40", 21.79, 23.02], [44.6, -1.22, 1.5, "Si 2.58", 34.29, 14.29], [66.6, -1.71, 1.81, "F 2.37", 18.19, 28.37], [87.7, -2.3, 2.01, "F 2.75", 13.29, 25.45], [108.7, -2.91, 2.05, "F 3.39", 11.24, 25.03], [151.0, null, null, null, 11.21, 21.34], [401.1, null, null, null, 8.51, 15.85]]}}, "the_hardest_collision": {"about": "The step with the greatest force on the projectile, before anything had left. Its potential energy counts from the slab at rest and the projectile far away, and is a single point in each method on r²SCAN's structures. ", "fs": 19.0, "depth_Å": -1.21, "nearest_atom": "Si", "distance_Å": 1.36, "r²SCAN_force_eV_per_Å": 82.0, "the_projectile's_kinetic_energy_eV": 10.06, "potential_energy_eV": {"r²SCAN": 25.52, "r²SCAN+rVV10": 25.38, "PBEsol": 24.59, "RPBE": 26.06}, "the_methods'_spread": "1.47 eV, which is 3% of the impact's energy"}, "afterwards": {"about": "The slab was relaxed in r²SCAN to forces of 0.05 eV/Å, which can leave a few tenths of an eV of strain. The lasting energy is that of this slab, and of each atom or group that was taken out, relaxed and at rest, over the untouched slab's and the free projectile's. The other methods' are single points on r²SCAN's structures. One k-point couples the damage to its periodic images, so each method's value includes +0.34 eV, by which a shifted 2×2 mesh changes r²SCAN's on the same structures.", "lasting_energy_eV (negative is downhill)": {"r²SCAN": 7.22, "r²SCAN+rVV10": 7.3, "PBEsol": 6.59, "RPBE": 6.68}, "methods_on_its_sign": "they agree", "starting_places_with_no_like_atom_within_1_Å": "6 Si and 7 F", "the_furthest_moves_of_over_1_Å": ["Si from -0.17 -0.07 -2.37 to 1.52 1.81 -6.29", "F from 1.13 2.60 -0.54 to 4.25 3.51 2.36", "F from 3.28 2.53 0.93 to 3.65 6.00 2.36", "Si from 1.59 1.80 -6.24 to 2.29 3.89 -3.82", "Si from -0.09 -0.03 0.00 to -0.68 0.08 -3.13", "F from -0.86 1.23 0.59 to 0.37 2.71 -1.47", "Si from 2.54 3.30 -0.23 to 3.41 4.63 1.63", "F from 2.97 0.66 -1.01 to 3.77 2.86 -0.82", "Si from 3.51 3.65 -2.31 to 3.72 4.49 -0.69", "Si from 1.68 4.54 -3.51 to 1.87 5.00 -1.91"]}, "starting_structure": {"about": "36 atoms at and beneath the first contact, relaxed in r²SCAN. All places are in Cartesian Å, with x and y from the aim, and z from the host's top. The line of flight crosses x = y = 0 at z = 0.00.", "cell": [[10.872, 10.872, 0.0], [-10.872, 10.872, 0.0], [0.0, 0.0, 24.9]], "r²SCAN_gap_on_these_k-points_eV": 1.62, "atoms": ["F -1.68 -3.01 0.98", "F 3.28 2.53 0.93", "F 1.29 -0.11 0.78", "F 1.56 -3.60 0.70", "F -0.86 1.23 0.59", "F -0.97 4.36 0.53", "F 4.32 -0.94 0.50", "F -3.47 1.03 0.39", "F 2.15 4.71 0.37", "F 4.20 -4.02 0.35", "Si -0.09 -0.03 0.00", "Si -1.03 -2.13 -0.19", "Si 2.54 3.30 -0.23", "F -4.46 -3.15 -0.53", "F 1.13 2.60 -0.54", "Si 1.05 -3.25 -0.78", "F -2.50 -4.98 -0.81", "Si -4.03 1.87 -0.85", "Si -1.37 4.74 -0.96", "F 2.97 0.66 -1.01", "Si 3.97 -0.62 -1.02", "Si 2.79 -2.31 -2.12", "Si -2.49 3.08 -2.14", "Si 0.28 -4.99 -2.16", "Si -5.19 0.40 -2.23", "Si 3.51 3.65 -2.31", "Si -1.87 -1.82 -2.35", "Si -0.17 -0.07 -2.37", "Si -3.75 -0.93 -3.48", "Si -1.14 1.74 -3.52", "Si -1.04 -3.63 -3.59", "Si 1.58 -0.97 -3.61", "Si 0.27 3.14 -4.81", "Si 2.95 0.48 -4.86", "Si -2.50 0.44 -4.92", "Si 0.29 -2.33 -5.00"]}, "run_times": ["r²SCAN relaxation in VASP (176 atoms): 3,871 s on 32 vCPUs (AMD EPYC).", "single points of a free atom or molecule in VASP, in several spin states (r²SCAN) (1 atoms): 32 s on 16 vCPUs (AMD EPYC).", "a leg of a r²SCAN trajectory in VASP, 6 runs (177 atoms): 2,950 to 7,472 s each on 32 vCPUs (AMD EPYC, Intel Xeon).", "r²SCAN relaxation in VASP, after an impact (176 atoms): 10,456 s on 32 vCPUs (Intel Xeon).", "single points in VASP (r²SCAN, r²SCAN+rVV10, PBEsol, RPBE), 3 runs (176 to 177 atoms): 440 to 1,070 s each on 32 vCPUs (AMD EPYC).", "single points of a free atom or molecule in VASP, in several spin states (r²SCAN, r²SCAN+rVV10, PBEsol, RPBE) (1 atoms): 54 s on 16 vCPUs (AMD EPYC).", "single point in VASP (r²SCAN), 2 runs (176 atoms): 701 to 1,264 s each on 32 vCPUs (AMD EPYC).", "r²SCAN single point in VASP, with Bader's charges by critic2 (176 atoms): 1,008 s on 32 vCPUs (AMD EPYC)."]}